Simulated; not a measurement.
{"material": "Pnma TiSi(110) on I-42d AgGaTe₂(110)", "family": "metals on semiconductors and insulators", "design": {"substrate": "AgGaTe2", "film": "TiSi", "fit": 1}, "method": "One abrupt interface between two stoichiometric slabs in vacuum, at 0 K, with the film strained to the substrate. Indices are on the axes of each space group's standard setting. Each crystal was relaxed beforehand in r²SCAN+rVV10 in VASP. The learned potential PET-MAD ranked its faces and endings, and with D3 chose the arrangement, and but for magnetic metals and some other magnets set the film's thinning and inner displacements and each slab's far face, which DFT holds as they are. r²SCAN+rVV10 in our DFT code (PAW, 480 eV, dipole correction) relaxed up to 6 Å on each side of the interface, and the same atoms of each slab alone, for up to three pairs of endings. The values are those of the pair with the highest work of separation less the cost of its two cuts, which is the potential's less what the bare slabs gain in DFT. Band edges are those of the unstrained bulk crystals in HSE06, plus any spin–orbit shift from r²SCAN in VASP, lined up by the atoms' potentials in each slab's middle, and followed to the interface along any field there.", "check_against_measurements": {"summary": "The barriers were compared with published measurements on 249 pairs, whatever face was measured and with a pair's two barriers related by its measured gap, and were 0.45 eV off for electrons and 0.53 for holes (root mean square), with the largest misses on wide gaps. Their differences between two substrates under one metal beat predicting none, though for electrons only narrowly without the gaps of over 5 eV, but those between two metals on one substrate didn't: they were 0.44 eV off against 0.38, though 70% of those measured at 0.2 eV or more had the right sign. The works were compared with those of 62 pairs, mostly from liquid drops on ceramics or glass and then raised by 28% (the median by which the solid metals' calculated surface energies exceed their liquids' measured surface tensions), and were 0.76 J/m² too high on average, most of all on nitrides, SiC and diamond, and their differences were worse than predicting none (1.04 against 0.54 J/m²). The dipole is unchecked. Where two metals' barriers were calculated to differ by 0.65 eV or more, the measured difference was typically a third of that, so a ranking of metals is the calculation's, and may not hold in real contacts. The 25 electron barriers that were calculated at 0.6 eV or less, with 1.5 eV or more for holes, were 0.5 eV too low on average. About a fifth of the library was added after this comparison: most of its magnets, ordered alloys and semimetals, every crystal of over 24 atoms, and those with Pr, Nd or a noble gas. Eleven electron barriers with those metals, seven of them Cr's, were then 0.77 eV off, or 0.43 without Cr on BN, which was 2.2 eV too low. Three more were stopped unfinished.", "properties": {"electron barrier": {"bar": "missed, with an error in a change of substrate of 0.63 eV, against a bar of 0.40 and 1.31 for predicting no change", "least_change_taken_as_resolved": "0.65 eV"}, "hole barrier": {"bar": "missed, with an error in a change of substrate of 0.80 eV, against a bar of 0.40 and 1.71 for predicting no change", "least_change_taken_as_resolved": "0.8 eV"}}, "failed": {"a barrier's change between two metals on one substrate": "an error of 0.44 eV, against a bar of 0.40 and 0.38 for predicting no change", "work of separation": "an error in a change of 1.04 J/m², against a bar of 0.45 and 0.54 for predicting no change"}}, "known_limit": "Against measurements of liquid metals on crystals with a gap, this method's works of separation did worse than predicting no change. They are those of ideal, clean faces, and can be many times the measured ones, above all on diamond, SiC and nitrides. Our DFT code often warns that a k-mesh, which is shifted off Γ, lacks the crystal's symmetry. For 107 bulk crystals with that warning, the HSE06 gaps were within 0.1 eV of VASP's. Its effect on the slabs is untested.", "warnings": ["Nothing tests how far the two crystals would react in time, or whether this interface could be grown. Other faces, endings or oxygen contents can give very different values."], "caution": "Some of these results are doubtful; see the notes after them.", "substrate": {"formula": "AgGaTe2", "space_group": "I-42d", "lattice_lengths_A": [6.32, 6.32, 12.068], "face": "(110)", "cells_in_the_ending": 1, "outer_planes_before_relaxing": "AgGaTe₂, AgGaTe₂ at 2.3 Å", "on_the_relaxed_bare_face": "each element's outermost atom lies at a depth of 0.0 Å for Te, 1.2 Å for Ga and 1.2 Å for Ag", "hse06_gap_eV": 1.06, "r2scan_rvv10_gap_without_spin_orbit_coupling_eV": 0.77, "spin_orbit_coupling_included": true, "bare_ionisation_energy_eV": 5.2, "bare_electron_affinity_eV": 4.14}, "film": {"formula": "TiSi", "space_group": "Pnma", "lattice_lengths_A": [6.5, 3.627, 4.988], "face": "(110)", "cells_in_the_ending": 1, "outer_planes_before_relaxing": "Ti, Si₂ at 0.6 Å, Ti at 1.1 Å, Ti at 1.6 Å", "on_the_relaxed_bare_face": "each element's outermost atom lies at a depth of 0.0 Å for Ti and 0.1 Å for Si", "note": "The lattice lengths are the unstrained crystal's, and the bare levels the strained film's.", "bare_work_function_eV": 4.07}, "fit": "3 cells of TiSi(110) on 2 of AgGaTe₂(110), with [1-11] along [1-10], in 107.9 Å² and 176 atoms; the film is strained by +1.3% and −4.4% in the plane and +0.8% along its normal", "values": {"electron_barrier_eV": 0.48, "hole_barrier_eV": 0.58, "work_of_separation_J_per_m2": 1.14, "shortest_distance_across_A": 2.51, "interface_dipole_eV": -0.54}, "standard_errors": {}, "definitions": {"electron_barrier_eV": "The substrate's conduction edge less the Fermi level.", "hole_barrier_eV": "The Fermi level less the substrate's valence edge.", "work_of_separation_J_per_m2": "The energy to part the interface into two relaxed slabs, with the film still strained.", "shortest_distance_across_A": "The shortest distance between an atom of the substrate and one of the film.", "interface_dipole_eV": "How far joining raises the film's levels against the substrate's, from where a common vacuum level puts them."}, "search": ["the learned potential PET-MAD, with D3's dispersion, relaxed 64 placings of 2 pairs of endings, and has a work of separation of 1.31 J/m² for this one", "AgGaTe₂ ends, before relaxing and in one cell of its face, in AgGaTe₂, AgGaTe₂ at 2.3 Å", "TiSi ends, before relaxing and in one cell of its face, in Ti, Si₂ at 0.6 Å, Ti at 1.1 Å, Ti at 1.6 Å"], "other_endings": ["in the same DFT with TiSi ending in Si, Ti at 0.4 Å, Ti at 0.9 Å, Si₂ at 1.4 Å (the cut goes through a plane of Si₂, and leaves it partly filled, with Si), which ranks 0.09 J/m² behind: electron barrier 0.50 eV, hole barrier 0.56 eV, dipole −0.28 eV and work of separation 1.14 J/m², with a bare work function of 4.36 eV for TiSi and Si–Ag nearest across (its joined cell's furthest atom, of Ga, moved 1.97 Å; less sure, for a rearranged joined cell and the start of a reaction or of mixing)"], "bonding": "shortest distance across 2.51 Å (Si–Ag, the film's atom first); contacts within 1.17 times their covalent radii and 0.7 Å of both atoms' shortest: Si–Ag 1.9 per nm² at 2.51–2.53 Å, Ti–Ga 3.7 per nm² at 2.61–3.09 Å, Si–Ga 2.8 per nm² at 2.64–2.70 Å, Si–Te 2.8 per nm² at 2.67–2.87 Å, Ti–Te 6.5 per nm² at 2.73–3.35 Å, Ti–Ag 3.7 per nm² at 2.82–3.03 Å", "structure": {"cell_A": [[5.319, 7.182, 0.0], [-9.698, 7.182, 0.0], [0.0, 0.0, 48.0]], "symbols": "Te Ag Ga Te Te Ag Ga Te Te Ag Ga Te Te Ag Ga Te Te Ag Ga Te Te Ag Ga Te Te Ag Ga Te Te Ag Ga Te Te Ag Ga Te Te Ag Ga Te Te Ag Ga Te Te Ag Ga Te Te Ag Ga Te Te Ag Ga Te Te Ag Ga Te Te Ag Ga Te Te Ag Ga Te Te Ag Ga Te Te Ag Ga Te Te Ag Ga Te Ti Si Si Ti Ti Si Si Ti Ti Si Si Ti Ti Si Si Ti Ti Si Si Ti Ti Si Si Ti Ti Si Si Ti Ti Si Si Ti Ti Si Si Ti Ti Si Si Ti Ti Si Si Ti Ti Si Si Ti Ti Si Si Ti Ti Si Si Ti Ti Si Si Ti Ti Si Si Ti Ti Si Si Ti Ti Si Si Ti Ti Si Si Ti Ti Si Si Ti Ti Si Si Ti Ti Si Si Ti Ti Si Si Ti Ti Si Si Ti", "substrate_atoms": 80, "positions_from_the_learned_potential_A": [[-1.16, 6.2, 6.95], [-6.53, 7.34, 8.17], [-1.44, 3.99, 8.1], [-5.92, 10.04, 7.56], [0.12, 2.63, 9.67], [-4.15, 14.11, 9.51], [2.58, 3.6, 9.76], [2.8, 6.22, 9.87], [-5.87, 9.81, 11.9], [-1.09, 3.59, 11.98], [-5.94, 7.18, 11.98], [-0.93, 6.35, 12.05], [2.82, 6.35, 14.13], [2.66, 3.59, 14.21], [-0.0, 0.0, 14.21], [0.07, 2.63, 14.29], [-1.02, 6.22, 16.37], [-5.94, 7.18, 16.44], [-1.09, 3.59, 16.44], [-5.78, 9.94, 16.52], [0.16, 2.76, 18.6], [-0.0, 0.0, 18.68], [2.66, 3.59, 18.68], [2.73, 6.22, 18.76], [-5.87, 9.81, 20.83], [-1.09, 3.59, 20.91], [-5.94, 7.18, 20.91], [-0.93, 6.35, 20.99], [2.82, 6.36, 23.13], [2.58, 3.59, 23.12], [-0.02, 0.04, 23.12], [-0.01, 2.65, 23.29], [-0.86, 6.2, 25.11], [1.61, 7.41, 25.42], [-1.19, 3.6, 25.47], [-6.01, 10.14, 25.71], [0.41, 3.02, 27.45], [-3.7, 13.55, 27.68], [-5.95, 9.92, 28.46], [2.72, 6.79, 27.97], [-3.35, 13.38, 6.95], [0.98, 7.34, 8.17], [-3.63, 11.17, 8.1], [-3.73, 2.85, 7.56], [-2.06, 9.81, 9.67], [-1.96, 6.93, 9.51], [0.39, 10.78, 9.76], [-4.71, 6.22, 9.87], [1.64, 9.81, 11.9], [-3.28, 10.77, 11.98], [1.56, 7.18, 11.98], [-8.44, 6.35, 12.05], [-4.68, 6.35, 14.13], [-4.85, 3.59, 14.21], [-2.19, 7.18, 14.21], [-2.12, 9.81, 14.29], [-3.21, 13.4, 16.37], [1.56, 7.18, 16.44], [-3.28, 10.77, 16.44], [-3.59, 2.76, 16.52], [-2.02, 9.94, 18.6], [-2.19, 7.18, 18.68], [-4.85, 3.59, 18.68], [-4.78, 6.22, 18.76], [1.64, 9.81, 20.83], [-3.28, 10.77, 20.91], [1.56, 7.18, 20.91], [-8.44, 6.35, 20.99], [-4.67, 6.35, 23.07], [-4.77, 3.57, 23.24], [-2.2, 7.21, 23.09], [-2.07, 9.8, 23.15], [-3.04, 13.28, 25.1], [-5.9, 7.43, 25.33], [-3.51, 10.63, 25.16], [-3.7, 2.94, 25.75], [-1.9, 10.13, 27.18], [-0.86, 7.59, 27.5], [-4.49, 3.97, 28.18], [-4.08, 6.47, 27.28], [-5.46, 6.04, 41.05], [-4.07, 3.86, 40.99], [-1.05, 7.77, 40.79], [-1.07, 10.31, 40.15], [-3.32, 8.24, 39.66], [-2.01, 5.99, 39.55], [-5.55, 7.36, 38.98], [-4.2, 5.22, 38.6], [-7.18, 5.56, 38.19], [-0.51, 10.66, 37.71], [-2.65, 7.16, 37.47], [-1.26, 4.95, 37.08], [-4.94, 7.65, 36.53], [-3.52, 5.4, 36.15], [-7.18, 6.74, 35.89], [-5.81, 4.64, 35.46], [-2.01, 7.39, 35.0], [-0.65, 5.28, 34.57], [-4.28, 6.64, 34.29], [-2.87, 4.38, 33.9], [-6.57, 7.08, 33.4], [-5.15, 4.86, 33.01], [-1.98, 8.57, 32.71], [-0.66, 6.45, 32.25], [-3.6, 6.82, 31.85], [-2.27, 4.66, 31.44], [-5.81, 6.1, 31.02], [-4.51, 3.77, 30.84], [-1.48, 8.86, 30.17], [-1.37, 11.53, 29.78], [-3.85, 8.03, 29.5], [-2.35, 5.9, 29.32], [1.32, 8.43, 41.05], [2.71, 6.25, 40.99], [0.41, 2.98, 40.79], [0.38, 5.52, 40.15], [-1.86, 3.45, 39.66], [-0.55, 1.21, 39.55], [1.23, 9.75, 38.98], [2.57, 7.61, 38.6], [-0.4, 7.96, 38.19], [0.95, 5.87, 37.71], [-1.2, 2.38, 37.47], [-9.5, 7.35, 37.08], [-3.48, 2.86, 36.53], [3.25, 7.8, 36.15], [-0.4, 9.14, 35.89], [0.97, 7.03, 35.46], [-0.55, 2.6, 35.0], [-8.89, 7.68, 34.59], [2.49, 9.01, 34.28], [3.89, 6.78, 33.87], [0.22, 9.47, 33.39], [1.6, 7.24, 32.96], [-0.53, 3.77, 32.7], [0.83, 1.66, 32.28], [-2.17, 2.0, 31.83], [4.52, 7.07, 31.38], [0.89, 8.42, 30.97], [2.28, 6.2, 30.72], [-0.0, 4.06, 30.17], [0.0, 6.61, 29.66], [-2.35, 3.24, 29.49], [-0.77, 1.21, 29.23], [-6.92, 10.82, 41.05], [-5.53, 8.65, 40.99], [-2.51, 12.56, 40.79], [-7.85, 7.91, 40.15], [-4.78, 13.03, 39.66], [-3.47, 10.78, 39.55], [2.69, 4.96, 38.98], [-5.66, 10.01, 38.6], [1.05, 3.17, 38.19], [-7.29, 8.26, 37.71], [-4.11, 11.95, 37.47], [-2.72, 9.74, 37.08], [3.3, 5.26, 36.53], [-4.98, 10.19, 36.15], [1.06, 4.35, 35.89], [-7.27, 9.43, 35.46], [-3.47, 12.18, 35.0], [-2.11, 10.07, 34.59], [-5.75, 11.43, 34.29], [-4.33, 9.18, 33.9], [1.67, 4.69, 33.4], [-6.63, 9.65, 33.02], [-3.47, 13.35, 32.74], [-2.08, 11.27, 32.32], [-5.09, 11.59, 31.84], [-3.68, 9.5, 31.46], [2.33, 3.67, 31.05], [-5.92, 8.64, 30.85], [-8.19, 6.44, 30.34], [-8.11, 8.95, 29.75], [-5.18, 12.66, 29.47], [-3.6, 10.69, 29.28]], "relaxed_positions_A": [[-1.16, 6.2, 6.95], [-6.53, 7.34, 8.17], [-1.44, 3.99, 8.1], [-5.92, 10.04, 7.56], [0.12, 2.63, 9.67], [-4.15, 14.11, 9.51], [2.58, 3.6, 9.76], [2.8, 6.22, 9.87], [-5.87, 9.81, 11.9], [-1.09, 3.59, 11.98], [-5.94, 7.18, 11.98], [-0.93, 6.35, 12.05], [2.82, 6.35, 14.13], [2.66, 3.59, 14.21], [0.0, 0.0, 14.21], [0.07, 2.63, 14.29], [-1.02, 6.22, 16.37], [-5.94, 7.18, 16.44], [-1.09, 3.59, 16.44], [-5.78, 9.94, 16.52], [0.16, 2.76, 18.6], [0.0, 0.0, 18.68], [2.66, 3.59, 18.68], [2.73, 6.22, 18.76], [-5.87, 9.81, 20.83], [-1.09, 3.59, 20.91], [-5.94, 7.18, 20.91], [-0.93, 6.35, 20.99], [2.84, 6.33, 23.08], [2.54, 3.56, 23.1], [-0.01, 0.04, 23.13], [-0.04, 2.64, 23.27], [-0.86, 6.19, 25.15], [1.64, 7.4, 25.33], [-1.21, 3.58, 25.47], [-6.03, 10.15, 25.65], [0.4, 3.02, 27.45], [-3.73, 13.56, 27.66], [-5.99, 10.0, 28.46], [2.73, 6.78, 27.99], [-3.35, 13.38, 6.95], [0.98, 7.34, 8.17], [-3.63, 11.17, 8.1], [-3.73, 2.85, 7.56], [-2.06, 9.81, 9.67], [-1.96, 6.93, 9.51], [0.39, 10.78, 9.76], [-4.71, 6.22, 9.87], [1.64, 9.81, 11.9], [-3.28, 10.77, 11.98], [1.56, 7.18, 11.98], [-8.44, 6.35, 12.05], [-4.68, 6.35, 14.13], [-4.85, 3.59, 14.21], [-2.19, 7.18, 14.21], [-2.12, 9.81, 14.29], [-3.21, 13.4, 16.37], [1.56, 7.18, 16.44], [-3.28, 10.77, 16.44], [-3.59, 2.76, 16.52], [-2.02, 9.94, 18.6], [-2.19, 7.18, 18.68], [-4.85, 3.59, 18.68], [-4.78, 6.22, 18.76], [1.64, 9.81, 20.83], [-3.28, 10.77, 20.91], [1.56, 7.18, 20.91], [-8.44, 6.35, 20.99], [-4.65, 6.32, 23.05], [-4.77, 3.55, 23.26], [-2.18, 7.2, 23.12], [-2.07, 9.79, 23.13], [-3.03, 13.28, 25.09], [-5.9, 7.47, 25.24], [-3.53, 10.62, 25.12], [-3.71, 2.9, 25.76], [-1.95, 10.12, 27.17], [-0.83, 7.62, 27.55], [-4.54, 3.98, 28.21], [-4.14, 6.46, 27.3], [-5.41, 6.06, 41.11], [-4.03, 3.88, 41.05], [-1.01, 7.8, 40.85], [-1.03, 10.33, 40.2], [-3.28, 8.27, 39.71], [-1.96, 6.02, 39.61], [-5.51, 7.38, 39.04], [-4.16, 5.24, 38.65], [-7.14, 5.59, 38.24], [-0.47, 10.68, 37.77], [-2.61, 7.19, 37.53], [-1.22, 4.98, 37.14], [-4.89, 7.68, 36.59], [-3.48, 5.43, 36.21], [-7.13, 6.77, 35.95], [-5.77, 4.67, 35.52], [-1.97, 7.42, 35.05], [-0.61, 5.3, 34.62], [-4.26, 6.65, 34.34], [-2.86, 4.39, 33.95], [-6.54, 7.1, 33.43], [-5.14, 4.88, 33.05], [-1.98, 8.58, 32.76], [-0.66, 6.46, 32.3], [-3.59, 6.82, 31.88], [-2.27, 4.67, 31.47], [-5.82, 6.09, 31.03], [-4.53, 3.75, 30.88], [-1.48, 8.85, 30.24], [-1.38, 11.52, 29.79], [-3.84, 8.0, 29.53], [-2.35, 5.88, 29.29], [1.36, 8.46, 41.11], [2.75, 6.28, 41.05], [0.45, 3.01, 40.85], [0.43, 5.55, 40.2], [-1.82, 3.48, 39.71], [-0.5, 1.23, 39.61], [1.27, 9.78, 39.04], [2.62, 7.64, 38.65], [-0.36, 7.98, 38.24], [0.99, 5.9, 37.77], [-1.15, 2.4, 37.53], [-9.46, 7.37, 37.14], [-3.43, 2.89, 36.59], [3.3, 7.82, 36.21], [-0.36, 9.16, 35.95], [1.01, 7.06, 35.52], [-0.51, 2.63, 35.05], [-8.86, 7.7, 34.63], [2.51, 9.03, 34.33], [3.91, 6.8, 33.92], [0.24, 9.49, 33.41], [1.62, 7.27, 33.0], [-0.53, 3.78, 32.74], [0.83, 1.67, 32.29], [-2.16, 2.01, 31.86], [4.51, 7.07, 31.42], [0.89, 8.41, 30.99], [2.28, 6.18, 30.76], [-0.03, 4.04, 30.19], [0.01, 6.58, 29.69], [-2.38, 3.23, 29.53], [-0.78, 1.18, 29.27], [-6.87, 10.85, 41.11], [-5.49, 8.67, 41.05], [-2.47, 12.59, 40.85], [-7.81, 7.94, 40.2], [-4.74, 13.06, 39.71], [-3.42, 10.81, 39.61], [2.73, 4.99, 39.04], [-5.62, 10.03, 38.65], [1.1, 3.2, 38.24], [-7.24, 8.29, 37.77], [-4.07, 11.98, 37.53], [-2.68, 9.77, 37.14], [3.34, 5.28, 36.59], [-4.94, 10.22, 36.21], [1.1, 4.38, 35.95], [-7.22, 9.46, 35.52], [-3.43, 12.21, 35.05], [-2.07, 10.09, 34.63], [-5.73, 11.44, 34.34], [-4.32, 9.18, 33.95], [1.69, 4.72, 33.42], [-6.62, 9.67, 33.05], [-3.47, 13.37, 32.78], [-2.08, 11.28, 32.35], [-5.09, 11.59, 31.87], [-3.69, 9.48, 31.5], [2.31, 3.66, 31.07], [-5.93, 8.63, 30.87], [-8.2, 6.44, 30.36], [-8.09, 8.92, 29.72], [-5.19, 12.64, 29.49], [-3.61, 10.66, 29.3]], "largest_force_eV_per_A": 0.015}, "notes_on_the_results": {"warnings": ["The joined cell has rearranged, moving an atom of Ga in AgGaTe₂ by 1.6 Å, and another search could end elsewhere.", "The crystals have begun to react or mix, and the values include that. These atoms have lost at least half of their shortest bonds to their own crystal, and are bonded to the other: 1 Te of AgGaTe₂ (from Ga to Ti) and 1 Ga of AgGaTe₂ (from Te to Ti)."]}, "run_times": ["structure search with the learned potential PET-MAD and D3 (176 atoms): 407 s on 16 vCPUs (AMD EPYC).", "r²SCAN+rVV10 potentials and edges of a bulk crystal in our DFT code (8 atoms): 8 s on 16 vCPUs (AMD EPYC).", "HSE06 band edges of a bulk crystal in our DFT code (8 atoms): 13 s on 16 vCPUs (AMD EPYC).", "r²SCAN+rVV10 relaxation of a slab in our DFT code, 5 runs (80 to 176 atoms): 112 to 791 s each on 16 vCPUs (Intel Xeon).", "r²SCAN+rVV10 single point of a slab in our DFT code, 2 runs (176 atoms): 232 to 286 s each on 60 vCPUs (AMD EPYC).", "r²SCAN+rVV10 single point of a slab in our DFT code, 3 runs (80 to 96 atoms): 88 to 220 s each on 16 vCPUs (AMD EPYC, Intel Xeon)."]}